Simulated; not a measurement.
{"property": "nucleation of a metal on a surface: a small cluster, flat against heaped", "metal": "Au", "atoms": 2, "substrate": "monolayer h-BN", "series": ["Au clusters on monolayer h-BN, by the number of atoms", "Clusters of 2 atoms on monolayer h-BN, by the metal", "Clusters of 2 Au atoms, by the substrate"], "slab": "It's one free-standing layer. Its cell has 50 atoms.", "method": "Plane-wave PAW DFT, with a dipole correction, a 2×2 k-mesh and 0.03 eV of Gaussian smearing, from which the energies are extrapolated to none. r²SCAN+rVV10 (cutoff 510 eV) chose the structures. PBEsol (510 eV) and rev-vdW-DF2 (510 eV) relaxed those again wherever they give a value, with no wider search. Each of these has its own lattice constant. HSE06+D3(BJ) (510 eV) gives single points on r²SCAN+rVV10's structures. In the DFT code each final energy had a search for lower electronic states with collinear spins, which doesn't try every magnetic order. There is no spin–orbit, zero-point or thermal term, and no vibrations were calculated. The free atom is in each method's lowest state, which needn't be the real atom's.", "search": "The learned potentials PET-MAD-S v1.6.0 and PET-OMat-S v1.0.0 (with D3) and a third one relaxed 350 random, grown and altered starts, and any that split or came within 4.3 Å of its periodic image was dropped. r²SCAN+rVV10 at 450 eV on a 1×1 k-mesh shifted off Γ began to relax 6 of their low structures, and went on with 5, of which 3 had the full settings. A potential also chose some of the relaxations' steps, but every structure here ends on DFT's own forces (at most 0.06 eV/Å, or 0.08 in the other relaxed methods).", "definitions": "A cluster is heaped if an atom sits on top of others, or stands over 1.2 Å above one and clearly further from the slab, so an upright one counts. Any other is called flat, and can be tilted, puckered or even three-dimensional. Either may be a saddle. One under which a bond of the slab has parted counts apart, as reacted. Reactions, alloying and defects weren't searched for. But for their difference, the energies are of the lower of flat and heaped, and a positive binding is a gain.", "known_errors": "This method missed our own marks against measurements. In r²SCAN+rVV10, dimers' binding on metals had a median error of 47% (0.09 eV; always guessing the measured median gives 34%), too strong in 6 of 14, with the right sign in 10 of 11 changes over 0.1 eV. Lone atoms' binding, nearly all on metals, had a median error of 26% (0.53 eV; always guessing the measured median gives 15%), too strong in 21 of 26, with the right sign in 48 of 62 changes over 0.1 eV. Whether the flat cluster of six is the lower gave the observed wetting in 50 of 59 pairs, and wrongly said 'wets' in 9 and 'does not wet' in 0, while guessing that metals alone are wetted gets 50. No nitride, silica or passivated face was among these. A search of twice the effort from another seed, on 25 random pairs of this sort, ended over 0.1 eV lower for 8 of 129 structures and as much higher for 1 (by at most 1.2 eV, or 11% of that one's binding against free atoms). It found 6 forms that the first hadn't, and missed 3. With a denser mesh (and a metal one layer thicker) or a wider sheet, the binding per atom of 12 clusters of four against free atoms moved by at most 0.09 eV (2%). Heaped less flat moved by at most 0.11 eV (10% of its mean size), but for one case whose new search missed the lowest heap, by 2.0 eV.", "energies_eV": {"heaped less flat, for the whole cluster (positive if flat is lower)": {"r²SCAN+rVV10": -0.64, "rev-vdW-DF2": -0.6, "HSE06+D3(BJ)": -0.49}, "binding per atom, against lone adatoms": {"r²SCAN+rVV10": 1.26, "PBEsol": 1.41, "rev-vdW-DF2": 1.28, "HSE06+D3(BJ)": 1.24}, "binding of the last atom, against a lone adatom": {"r²SCAN+rVV10": 2.52, "PBEsol": 2.82, "rev-vdW-DF2": 2.55, "HSE06+D3(BJ)": 2.48}, "energy per atom over the bulk metal": {"r²SCAN+rVV10": 2.02, "PBEsol": 1.92, "rev-vdW-DF2": 1.71}, "binding per atom, against free atoms": {"r²SCAN+rVV10": 1.8, "PBEsol": 1.82, "rev-vdW-DF2": 1.66, "HSE06+D3(BJ)": 1.56}}, "agreement_on_the_sign": {"heaped less flat, for the whole cluster (positive if flat is lower)": "all 3 methods agree", "binding per atom, against lone adatoms": "all 4 methods agree"}, "changes_of_form": ["In PBEsol the flat cluster became heaped."], "structures_in_r²SCAN+rVV10": {"surface_cell_ang": [[12.5, 0.0], [6.25, 10.82]], "flat": {"shape": "a line", "raised_atoms": 0, "distances_between_neighbours_ang": [2.49], "each_atom's_nearest_in_the_slab_ang": ["N 3.06, B 3.29, B 3.37, B 3.38", "N 3.13, B 3.34, B 3.39, B 3.49"], "heights_over_the_clean_slab's_highest_atom_but_H_ang": [2.95, 3.01], "largest_move_of_a_slab_atom_but_H_ang": 0.11, "bader_charge_e": -0.01, "atoms'_Hirshfeld_moments_muB": [0.0, 0.0], "moment_of_the_cell_muB": 0.0, "highest_filled_and_lowest_empty_level_on_the_mesh_from_the_vacuum_eV": [-6.24, -4.08], "binding_within_the_cluster_lifted_off_and_frozen_eV": 2.47, "binding_of_that_frozen_cluster_to_the_slab_eV": 0.49, "distance_to_its_periodic_image_ang": 10.0, "atoms_from_its_middle_ang": ["Au -0.63 -1.07 -0.03", "Au 0.63 1.07 0.03"], "nearest_slab_atoms_ang": ["N -0.78 -1.09 -3.09", "N 0.47 1.08 -3.10", "B 0.47 -1.81 -3.04", "B 1.72 0.36 -3.04", "B -0.78 0.36 -3.08", "B -2.03 -1.81 -3.02", "B 0.47 2.52 -3.02"]}, "heaped": {"shape": "a line", "raised_atoms": 1, "distances_between_neighbours_ang": [2.47], "each_atom's_nearest_in_the_slab_ang": ["N 2.23", "N 4.70"], "heights_over_the_clean_slab's_highest_atom_but_H_ang": [2.35, 4.82], "largest_move_of_a_slab_atom_but_H_ang": 0.12, "bader_charge_e": -0.12, "atoms'_Hirshfeld_moments_muB": [0.0, 0.0], "moment_of_the_cell_muB": 0.0, "highest_filled_and_lowest_empty_level_on_the_mesh_from_the_vacuum_eV": [-5.99, -2.8], "binding_within_the_cluster_lifted_off_and_frozen_eV": 2.47, "binding_of_that_frozen_cluster_to_the_slab_eV": 1.13, "distance_to_its_periodic_image_ang": 12.5, "atoms_from_its_middle_ang": ["Au 0.00 0.02 -1.23", "Au 0.00 -0.02 1.23"], "nearest_slab_atoms_ang": ["N 0.00 0.06 -3.47", "B -1.27 -0.68 -3.52", "B 1.27 -0.68 -3.52", "B 0.00 1.53 -3.52"]}}, "states_in_HSE06+D3(BJ)": {"flat": {"moment_of_the_cell_muB": 0.0, "highest_filled_and_lowest_empty_level_on_the_mesh_from_the_vacuum_eV": [-6.58, -3.64]}, "heaped": {"moment_of_the_cell_muB": 0.0, "highest_filled_and_lowest_empty_level_on_the_mesh_from_the_vacuum_eV": [-6.34, -2.44]}, "clean slab": {"band_edges_from_the_vacuum_on_a_3x3_mesh_through_Gamma_eV": [-6.57, -0.9]}, "D3's_part_of_heaped_less_flat_which_can_jump_with_coordination_eV": 0.12}, "lone_adatom": {"binding_against_the_free_atom_eV": {"r²SCAN+rVV10": 0.54, "PBEsol": 0.41, "rev-vdW-DF2": 0.38, "HSE06+D3(BJ)": 0.32}, "in_r²SCAN+rVV10": {"each_atom's_nearest_in_the_slab_ang": ["N 2.39"], "heights_over_the_clean_slab's_highest_atom_but_H_ang": [2.45], "largest_move_of_a_slab_atom_but_H_ang": 0.07, "bader_charge_e": -0.11, "atoms'_Hirshfeld_moments_muB": [0.8], "moment_of_the_cell_muB": 1.0, "highest_filled_and_lowest_empty_level_on_the_mesh_from_the_vacuum_eV": [-5.45, -4.03]}}, "free_atom's_unpaired_electrons": {"r²SCAN+rVV10": 1.0, "PBEsol": 1.0, "rev-vdW-DF2": 1.0, "HSE06+D3(BJ)": 1.0}, "bulk_metal_cohesive_energy_eV": {"r²SCAN+rVV10": 3.82, "PBEsol": 3.73, "rev-vdW-DF2": 3.37}, "clean_slab_in_r²SCAN+rVV10": {"band_edges_from_the_vacuum_on_a_3x3_mesh_through_Gamma_eV": [-6.04, -0.84]}, "run_times": ["relaxations with a learned potential, and not DFT, 3 runs (51 to 52 atoms): 3 to 6 s each on one shared H100.", "search for a cluster's structures on the learned potential PET-MAD-S v1.6.0, 2 runs (51 to 52 atoms): 69 to 172 s each on 8 vCPUs (AMD EPYC, Intel Xeon).", "search for a cluster's structures on the learned potential PET-OMat-S v1.0.0, 2 runs (51 to 52 atoms): 147 to 345 s each on 8 vCPUs (AMD EPYC, Intel Xeon).", "r²SCAN+rVV10 points of a first look at a cluster (first steps chosen on PET-MAD-S v1.6.0, corrected to them), in the DFT code, 8 runs (51 to 52 atoms): 37 to 49 s each on 8 vCPUs (AMD EPYC).", "r²SCAN+rVV10 points of a first look at a cluster (first steps chosen on PET-OMat-S v1.0.0, corrected to them), in the DFT code, 4 runs (51 to 52 atoms): 39 to 62 s each on 8 vCPUs (AMD EPYC, Intel Xeon).", "r²SCAN+rVV10 points of a first look at a cluster, in the DFT code, 2 runs (51 to 52 atoms): 32 to 45 s each on 8 vCPUs (AMD EPYC).", "r²SCAN+rVV10 points that relax a cluster (first steps chosen on PET-MAD-S v1.6.0, corrected to them), in the DFT code, 6 runs (51 to 52 atoms): 21 to 68 s each on 8 vCPUs (AMD EPYC).", "r²SCAN+rVV10 points that relax a cluster (first steps chosen on PET-OMat-S v1.0.0, corrected to them), in the DFT code (52 atoms): 92 s on 8 vCPUs (AMD EPYC).", "r²SCAN+rVV10 points that relax a cluster, with the search for lower states (first steps chosen on PET-MAD-S v1.6.0, corrected to them), in the DFT code, 4 runs (51 to 52 atoms): 66 to 134 s each on 16 vCPUs (AMD EPYC).", "PBEsol points that relax a cluster, with the search for lower states (first steps chosen on PET-MAD-S v1.6.0, corrected to them), in the DFT code, 2 runs (52 atoms): 53 to 89 s each on 16 vCPUs (AMD EPYC).", "rev-vdW-DF2 points that relax a cluster, with the search for lower states (first steps chosen on PET-MAD-S v1.6.0, corrected to them), in the DFT code, 2 runs (52 atoms): 38 to 45 s each on 16 vCPUs (AMD EPYC).", "HSE06+D3(BJ) single point of a cluster on its slab, with the search for lower states, in the DFT code, 2 runs (52 atoms): 18 to 19 s each on one H200.", "r²SCAN+rVV10 single points of a cluster lifted off its slab, with the search for lower states, in the DFT code, 2 runs (2 atoms): 28 to 50 s each on 8 vCPUs (AMD EPYC).", "r²SCAN+rVV10 scan of a sheet's lattice constant in the DFT code (2 atoms): 7 s on 8 vCPUs (AMD EPYC).", "r²SCAN+rVV10 relaxation of a clean slab (50 atoms): 45 s on 16 vCPUs (AMD EPYC).", "test of whether clusters break a slab's bonds, on the learned potential PET-MAD-S v1.6.0 (54 atoms): 48 s on 4 vCPUs (AMD EPYC).", "test of whether clusters break a slab's bonds, on the learned potential PET-OMat-S v1.0.0 (54 atoms): 47 s on 4 vCPUs (AMD EPYC).", "drawing of a cluster's random starts, 14 runs (51 to 56 atoms): 1 to 2 s each on 4 vCPUs (AMD EPYC).", "r²SCAN+rVV10 points that relax a cluster, in the DFT code (51 atoms): 56 s on 8 vCPUs (AMD EPYC).", "r²SCAN+rVV10 points that relax a cluster, with the search for lower states, in the DFT code (51 atoms): 77 s on 16 vCPUs (AMD EPYC).", "PBEsol scan of a sheet's lattice constant in the DFT code (2 atoms): 7 s on 8 vCPUs (AMD EPYC).", "PBEsol relaxation of a clean slab, 2 runs (50 atoms): 6 to 28 s each on 16 vCPUs (AMD EPYC).", "PBEsol points that relax a cluster, with the search for lower states, in the DFT code (51 atoms): 40 s on 16 vCPUs (AMD EPYC).", "rev-vdW-DF2 scan of a sheet's lattice constant in the DFT code (2 atoms): 8 s on 8 vCPUs (AMD EPYC).", "rev-vdW-DF2 relaxation of a clean slab, 2 runs (50 atoms): 8 to 46 s each on 16 vCPUs (AMD EPYC).", "rev-vdW-DF2 points that relax a cluster, with the search for lower states, in the DFT code (51 atoms): 58 s on 16 vCPUs (AMD EPYC).", "HSE06+D3(BJ) single point of a cluster on its slab, with the search for lower states, in the DFT code (51 atoms): 21 s on one H100.", "r²SCAN+rVV10 single point of a clean slab, with the search for lower states, in the DFT code (50 atoms): 43 s on 16 vCPUs (AMD EPYC).", "r²SCAN+rVV10 states of a free atom in the DFT code (1 atoms): 33 s on 8 vCPUs (AMD EPYC).", "r²SCAN+rVV10 relaxation of a bulk metal in the DFT code (1 atoms): 11 s on 8 vCPUs (AMD EPYC).", "r²SCAN+rVV10 single point of a clean slab, for its band edges, in the DFT code (50 atoms): 10 s on one H200.", "PBEsol single point of a clean slab, with the search for lower states, in the DFT code (50 atoms): 32 s on 16 vCPUs (AMD EPYC).", "PBEsol states of a free atom in the DFT code (1 atoms): 11 s on 8 vCPUs (AMD EPYC).", "PBEsol relaxation of a bulk metal in the DFT code (1 atoms): 8 s on 8 vCPUs (AMD EPYC).", "rev-vdW-DF2 single point of a clean slab, with the search for lower states, in the DFT code (50 atoms): 36 s on 16 vCPUs (AMD EPYC).", "rev-vdW-DF2 states of a free atom in the DFT code (1 atoms): 26 s on 8 vCPUs (AMD EPYC).", "rev-vdW-DF2 relaxation of a bulk metal in the DFT code (1 atoms): 9 s on 8 vCPUs (AMD EPYC).", "HSE06+D3(BJ) single point of a clean slab, with the search for lower states, in the DFT code (50 atoms): 21 s on one H100.", "HSE06+D3(BJ) states of a free atom in the DFT code (1 atoms): 36 s on 8 vCPUs (AMD EPYC).", "HSE06+D3(BJ) single point of a clean slab, for its band edges, in the DFT code (50 atoms): 11 s on one H200."]}